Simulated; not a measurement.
{"series": "On fluorinated wurtzite ZnO(10-10), with 11.9 F per nm², one Zn atom takes one py after another", "what_changes": "their number", "about": "These values are gathered from the members' own records, and the series may have further members that aren't given here. A pair of members is compared in the methods that have both. The methods disagree on it if two put it in opposite orders, each by more than any stated margin, and it's otherwise too close to tell if one is within that margin. Signs are counted likewise. A percentage is null where the mean size is within the margin. Agreement between methods doesn't show that they're right.", "quantities": [{"quantity": "the energy to take up the last ligand, in eV", "methods_and_checks": ["A model of a step in thermal atomic layer etching. Materials and reagents are varied systematically, so this pair needn't be a known or workable etch. Each value is the energy of its equation's right side less the left, so a large positive one is a very unfavourable step. What isn't in square brackets is a gas. Each gas is the one written molecule, though some would condense or form dimers, as those of Al and Ga do strongly. Plane-wave PAW DFT, with no zero-point terms. Learned potentials proposed the structures, r²SCAN+rVV10 converged them, and any other method is a single point on those. RPBE has no dispersion term, so can put a state that dispersion binds, as it does a large adsorbed molecule, far too high. This sort of step hasn't been checked against measurements on surfaces. With two or more ligands on the atom, one search alone can miss a far lower form. "], "members": [{"member": "1", "note": "[surface] + pyridine → [Zn with 1 py]. With 1 py, 1 of the surface's own O has changed site. That state's energy includes this, on which the methods can differ much. With 1 py, the Zn atom has moved 4.6 Å from its site, and is already partly removed. py is pyridine. The whole face can rebuild to a lower form.", "r²SCAN+rVV10": -1.85, "HSE06-D3(BJ)": -1.53, "rev-vdW-DF2": -1.43, "RPBE": -0.26, "ωB97M-V": -1.79}, {"member": "2", "note": "[Zn with 1 py] + pyridine → [Zn with 2 py]. With 1 py, 1 of the surface's own O has changed site. That state's energy includes this, on which the methods can differ much. With 1 py, the Zn atom has moved 4.6 Å from its site, and is already partly removed. With 2 py, 1 of the surface's own O has changed site. That state's energy includes this, on which the methods can differ much. With 2 py, the Zn atom has moved 3.9 Å from its site, and is already partly removed. py is pyridine. The whole face can rebuild to a lower form. Its own record lists a doubt.", "r²SCAN+rVV10": -1.53, "HSE06-D3(BJ)": -1.45, "rev-vdW-DF2": -1.33, "ωB97M-V": -1.47}]}, {"quantity": "the energy for the atom to leave with its ligands, in eV", "methods_and_checks": ["A model of a step in thermal atomic layer etching. Materials and reagents are varied systematically, so this pair needn't be a known or workable etch. Each value is the energy of its equation's right side less the left, so a large positive one is a very unfavourable step. What isn't in square brackets is a gas. Each gas is the one written molecule, though some would condense or form dimers, as those of Al and Ga do strongly. Plane-wave PAW DFT, with no zero-point terms. Learned potentials proposed the structures, r²SCAN+rVV10 converged them, and any other method is a single point on those. RPBE has no dispersion term, so can put a state that dispersion binds, as it does a large adsorbed molecule, far too high. This sort of step hasn't been checked against measurements on surfaces. With two or more ligands on the atom, one search alone can miss a far lower form. "], "members": [{"member": "1", "note": "[Zn with 1 py] → [vacancy] + ZnF₂(py). With 1 py, 1 of the surface's own O has changed site. That state's energy includes this, on which the methods can differ much. With 1 py, the Zn atom has moved 4.6 Å from its site, and is already partly removed. Around the vacancy, 1 of the surface's own O has changed site. That state's energy includes this, on which the methods can differ much. The whole face can rebuild to a lower form.", "r²SCAN+rVV10": 3.41, "HSE06-D3(BJ)": 3.0, "rev-vdW-DF2": 2.61, "RPBE": 0.91, "ωB97M-V": 3.32}, {"member": "2", "note": "[Zn with 2 py] → [vacancy] + ZnF₂(py)₂. With 2 py, 1 of the surface's own O has changed site. That state's energy includes this, on which the methods can differ much. With 2 py, the Zn atom has moved 3.9 Å from its site, and is already partly removed. Around the vacancy, 1 of the surface's own O has changed site. That state's energy includes this, on which the methods can differ much. The whole face can rebuild to a lower form. Its own record lists a doubt.", "r²SCAN+rVV10": 3.95, "HSE06-D3(BJ)": 3.54, "rev-vdW-DF2": 3.1, "ωB97M-V": 3.85}]}, {"quantity": "the energy of the whole removal from this site, in eV", "methods_and_checks": ["A model of a step in thermal atomic layer etching. Materials and reagents are varied systematically, so this pair needn't be a known or workable etch. Each value is the energy of its equation's right side less the left, so a large positive one is a very unfavourable step. What isn't in square brackets is a gas. Each gas is the one written molecule, though some would condense or form dimers, as those of Al and Ga do strongly. Plane-wave PAW DFT, with no zero-point terms. Learned potentials proposed the structures, r²SCAN+rVV10 converged them, and any other method is a single point on those. RPBE has no dispersion term, so can put a state that dispersion binds, as it does a large adsorbed molecule, far too high. This sort of step hasn't been checked against measurements on surfaces. With two or more ligands on the atom, one search alone can miss a far lower form. "], "members": [{"member": "1", "note": "[surface] + pyridine → [vacancy] + ZnF₂(py). Around the vacancy, 1 of the surface's own O has changed site. That state's energy includes this, on which the methods can differ much. The whole face can rebuild to a lower form.", "r²SCAN+rVV10": 1.57, "HSE06-D3(BJ)": 1.46, "rev-vdW-DF2": 1.18, "RPBE": 0.64, "ωB97M-V": 1.53}, {"member": "2", "note": "[surface] + 2 pyridine → [vacancy] + ZnF₂(py)₂. Around the vacancy, 1 of the surface's own O has changed site. That state's energy includes this, on which the methods can differ much. The whole face can rebuild to a lower form. Its own record lists a doubt.", "r²SCAN+rVV10": 0.57, "HSE06-D3(BJ)": 0.55, "rev-vdW-DF2": 0.34, "RPBE": 0.14, "ωB97M-V": 0.59}], "agreement": {"margin": 0.03, "all methods but RPBE": {"on_each_member's_sign": {"agree": 2, "disagree": 0}, "on_each_pair's_order": {"agree": 1, "disagree": 0}}, "all methods": {"on_each_member's_sign": {"agree": 2, "disagree": 0}, "on_each_pair's_order": {"agree": 1, "disagree": 0}}, "HSE06-D3(BJ) against r²SCAN+rVV10": {"on_each_member's_sign": {"agree": 2, "disagree": 0}, "on_each_pair's_order": {"agree": 1, "disagree": 0}, "mean_difference": -0.065, "mean_absolute_difference_as_percent_of_the_mean_size": 6.1, "mean_absolute_difference_in_changes_between_members_as_percent_of_their_mean_size": 9.0}, "rev-vdW-DF2 against r²SCAN+rVV10": {"on_each_member's_sign": {"agree": 2, "disagree": 0}, "on_each_pair's_order": {"agree": 1, "disagree": 0}, "mean_difference": -0.31, "mean_absolute_difference_as_percent_of_the_mean_size": 29.0, "mean_absolute_difference_in_changes_between_members_as_percent_of_their_mean_size": 16.0}, "ωB97M-V against r²SCAN+rVV10": {"on_each_member's_sign": {"agree": 2, "disagree": 0}, "on_each_pair's_order": {"agree": 1, "disagree": 0}, "mean_difference": -0.01, "mean_absolute_difference_as_percent_of_the_mean_size": 2.8, "mean_absolute_difference_in_changes_between_members_as_percent_of_their_mean_size": 6.0}, "RPBE against r²SCAN+rVV10": {"on_each_member's_sign": {"agree": 2, "disagree": 0}, "on_each_pair's_order": {"agree": 1, "disagree": 0}, "mean_difference": -0.68, "mean_absolute_difference_as_percent_of_the_mean_size": 63.6, "mean_absolute_difference_in_changes_between_members_as_percent_of_their_mean_size": 50.0}}}]}